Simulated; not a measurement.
{"material": "Pnma Ca₂Si(001) on Fm-3m MnS(100)", "family": "junctions of semiconductors and insulators", "design": {"substrate": "MnS", "film": "Ca2Si", "fit": 1}, "method": "One abrupt interface between two stoichiometric slabs in vacuum, at 0 K, with the film strained to the substrate. Indices are on the axes of each space group's standard setting. Each crystal was relaxed beforehand in r²SCAN+rVV10 in VASP. The learned potential PET-MAD ranked its faces and endings, and with D3 chose the arrangement, and but for magnetic metals and some other magnets set the film's thinning and inner displacements and each slab's far face, which DFT holds as they are. r²SCAN+rVV10 in our DFT code (PAW, 480 eV, dipole correction) relaxed up to 6 Å on each side of the interface, and the same atoms of each slab alone, for up to three pairs of endings. The values are those of the pair with the highest work of separation less the cost of its two cuts, which is the potential's less what the bare slabs gain in DFT. Band edges are those of the unstrained bulk crystals in HSE06, plus any spin–orbit shift from r²SCAN in VASP, lined up by the atoms' potentials in each slab's middle, and followed to the interface along any field there.", "check_against_measurements": {"summary": "The valence offsets were compared with published measurements on 103 pairs, whatever face was measured, and the conduction offsets on 40, many of them derived from measured gaps. They were 0.91 and 0.93 eV off (root mean square). Half of the valence offsets were within 0.38 eV, but 19 missed by over 1 eV, and the worst by 3.9 eV. Sorted afterwards, those with a face that is said to be made neutral by a partly filled plane, or with a warning of a field, did no better than predicting no change, and those with a gap of over 6 eV were about 1.2 eV off. The work and the dipole are unchecked. About a fifth of the library was added after this comparison: most of its magnets, ordered alloys and semimetals, every crystal of over 24 atoms, and those with Pr, Nd or a noble gas.", "properties": {"valence offset": {"bar": "missed, with a mean error in a change of 0.92 eV, against a bar of 0.35 and 1.76 for predicting no change", "least_change_taken_as_resolved": "0.95 eV"}, "conduction offset": {"bar": "missed, with a mean error in a change of 0.70 eV, against a bar of 0.35 and 1.42 for predicting no change", "least_change_taken_as_resolved": "0.95 eV"}}}, "known_limit": "Our DFT code often warns that a k-mesh, which is shifted off Γ, lacks the crystal's symmetry. For 107 bulk crystals with that warning, the HSE06 gaps were within 0.1 eV of VASP's. Its effect on the slabs is untested.", "warnings": ["HSE06 can miss a magnet's gap by over 1 eV. It makes those of iron(III)'s and chromium(III)'s oxides too wide, and those of manganese(II)'s compounds too narrow.", "Nothing tests how far the two crystals would react in time, or whether this interface could be grown. Other faces, endings or oxygen contents can give very different values."], "caution": "Some of these results are doubtful; see the notes after them.", "substrate": {"formula": "MnS", "space_group": "Fm-3m", "lattice_lengths_A": [5.145, 5.145, 5.145], "face": "(100)", "cells_in_the_ending": 1, "outer_planes_before_relaxing": "Mn₂S₂, Mn₂S₂ at 2.6 Å", "on_the_relaxed_bare_face": "each element's outermost atom lies at a depth of 0.0 Å for S and 0.2 Å for Mn", "space_group_note": "The group is that without the spins. The cell was relaxed in a magnetic order of lower symmetry.", "hse06_gap_eV": 2.82, "r2scan_rvv10_gap_without_spin_orbit_coupling_eV": 1.64, "spin_orbit_coupling_included": false, "bare_ionisation_energy_eV": 5.32, "bare_electron_affinity_eV": 2.5}, "film": {"formula": "Ca2Si", "space_group": "Pnma", "lattice_lengths_A": [7.59, 4.809, 8.998], "face": "(001)", "cells_in_the_ending": 1, "outer_planes_before_relaxing": "Ca, CaSi at 0.8 Å, CaSi at 2.4 Å", "on_the_relaxed_bare_face": "each element's outermost atom lies at a depth of 0.0 Å for Ca and 0.7 Å for Si", "note": "The lattice lengths are the unstrained crystal's, and the bare levels the strained film's.", "hse06_gap_eV": 0.68, "r2scan_rvv10_gap_without_spin_orbit_coupling_eV": 0.5, "spin_orbit_coupling_included": false, "bare_ionisation_energy_eV": 2.73, "bare_electron_affinity_eV": 2.06}, "fit": "3 cells of Ca₂Si(001) on 4 of MnS(100), with [100] along [011], in 105.9 Å² and 202 atoms; the film is strained by +0.7% and −3.9% in the plane and +1.1% along its normal", "values": {"valence_offset_eV": 1.88, "conduction_offset_eV": -0.27, "work_of_separation_J_per_m2": 1.06, "shortest_distance_across_A": 2.45, "interface_dipole_eV": -0.72, "alignment": "straddling (type I), with the lower conduction edge in Ca₂Si and the higher valence edge in Ca₂Si"}, "standard_errors": {}, "definitions": {"valence_offset_eV": "The film's valence edge less the substrate's.", "conduction_offset_eV": "The film's conduction edge less the substrate's.", "work_of_separation_J_per_m2": "The energy to part the interface into two relaxed slabs, with the film still strained.", "shortest_distance_across_A": "The shortest distance between an atom of the substrate and one of the film.", "interface_dipole_eV": "How far joining raises the film's levels against the substrate's, from where a common vacuum level puts them."}, "search": ["the learned potential PET-MAD, with D3's dispersion, relaxed 32 placings, and has a work of separation of 0.94 J/m² for this one", "MnS ends, before relaxing and in one cell of its face, in Mn₂S₂, Mn₂S₂ at 2.6 Å", "Ca₂Si ends, before relaxing and in one cell of its face, in Ca, CaSi at 0.8 Å, CaSi at 2.4 Å", "the potential has no spin, and was given Mg in place of Mn"], "other_endings": [], "bonding": "shortest distance across 2.45 Å (Si–Mn, the film's atom first); contacts within 1.17 times their covalent radii and 0.7 Å of both atoms' shortest: Si–Mn 2.8 per nm² at 2.45–2.49 Å, Ca–S 9.4 per nm² at 2.81–3.08 Å, Ca–Mn 4.7 per nm² at 3.21–3.56 Å", "magnetism": ["bulk MnS is antiferromagnetic, with 4.3 µB on Mn, which came lowest from 3 collinear starts in VASP's r²SCAN before it was relaxed, by 76 meV for each magnetic atom; longer and non-collinear orders weren't tried, and the real crystal's may differ", "in our DFT code's spheres, which differ from VASP's, its magnetic atoms nearest the interface have 4.1 to 4.2 µB on Mn, against 4.3 µB on Mn at the bare face; inside the slab they have 4.2 to 4.3 µB on Mn", "MnS's cells are counted as magnetic ones, and its slab's moments needn't cancel", "with spins started as in the bulk, the joined cell has 0.0 µB, and its parts 0.0"], "moments_of_the_structures_atoms_bohr_magnetons": [4.29, 0.03, -4.29, -0.03, 4.3, -0.01, -4.3, 0.01, 4.29, 0.0, -4.29, -0.0, 4.29, 0.0, -4.29, -0.0, 4.28, -0.0, -4.29, 0.0, 4.28, 0.01, -4.27, -0.02, 4.04, -0.01, -4.12, 0.02, 4.29, 0.03, -4.29, -0.03, 4.3, -0.01, -4.3, 0.01, 4.29, 0.0, -4.29, -0.0, 4.29, 0.0, -4.29, 0.0, 4.28, 0.0, -4.22, 0.0, 4.28, 0.02, -4.27, -0.01, 4.18, -0.02, -4.12, 0.02, 4.29, 0.03, -4.29, -0.03, 4.3, -0.01, -4.3, 0.01, 4.29, 0.0, -4.29, -0.0, 4.28, -0.0, -4.28, 0.0, 4.26, 0.01, -4.29, 0.0, 4.23, -0.02, -4.23, 0.02, 4.2, -0.0, -4.12, 0.01, 4.29, 0.03, -4.29, -0.03, 4.3, -0.01, -4.3, 0.01, 4.29, 0.0, -4.29, -0.0, 4.28, -0.0, -4.28, -0.0, 4.27, 0.0, -4.28, -0.01, 4.24, 0.01, -4.23, 0.02, 4.11, -0.0, -4.15, 0.03, -0.0, 0.0, 0.0, 0.0, -0.0, -0.0, -0.0, 0.0, -0.0, 0.0, -0.0, -0.0, 0.0, 0.0, -0.0, 0.0, 0.0, 0.0, 0.0, 0.0, -0.0, 0.0, 0.0, 0.0, 0.0, 0.0, 0.0, 0.0, -0.0, 0.0, 0.0, 0.0, 0.0, 0.0, -0.0, -0.0, -0.0, 0.0, -0.0, -0.0, -0.0, -0.0, -0.0, 0.0, -0.0, -0.0, -0.0, 0.0, 0.0, -0.0, -0.0, 0.0, 0.0, -0.0, -0.01, 0.0, 0.0, -0.0, 0.02, -0.0, 0.0, -0.0, 0.0, 0.0, 0.0, -0.0, 0.0, 0.0, -0.0, 0.0, 0.0, -0.0, -0.0, 0.0, 0.0, -0.0, -0.0, -0.0, -0.0, -0.0, -0.0, 0.0, -0.0, -0.0, -0.01, -0.01, -0.02, -0.01, 0.01, -0.02], "structure": {"cell_A": [[7.292, 0.0, 0.0], [0.0, 14.522, 0.0], [0.0, 0.0, 53.76]], "symbols": "Mn S Mn S Mn S Mn S Mn S Mn S Mn S Mn S Mn S Mn S Mn S Mn S Mn S Mn S Mn S Mn S Mn S Mn S Mn S Mn S Mn S Mn S Mn S Mn S Mn S Mn S Mn S Mn S Mn S Mn S Mn S Mn S Mn S Mn S Mn S Mn S Mn S Mn S Mn S Mn S Mn S Mn S Mn S Mn S Mn S Mn S Mn S Mn S Mn S Mn S Mn S Mn S Mn S Mn S Mn S Mn S Ca Si Ca Ca Si Ca Ca Si Ca Ca Si Ca Ca Si Ca Ca Si Ca Ca Si Ca Ca Si Ca Ca Si Ca Ca Si Ca Ca Si Ca Ca Si Ca Ca Si Ca Ca Si Ca Ca Si Ca Ca Si Ca Ca Si Ca Ca Si Ca Ca Si Ca Ca Si Ca Ca Si Ca Ca Si Ca Ca Si Ca Ca Si Ca Ca Si Ca Ca Si Ca Ca Si Ca Ca Si Ca Ca Si Ca Ca Si Ca", "substrate_atoms": 112, "positions_from_the_learned_potential_A": [[7.29, 3.57, 7.37], [1.82, 5.38, 7.19], [7.29, 7.2, 7.37], [1.82, 1.75, 7.19], [1.82, 5.38, 9.8], [7.29, 7.2, 9.89], [1.82, 1.75, 9.81], [7.29, 3.57, 9.89], [0.0, 7.2, 12.46], [1.82, 1.75, 12.46], [0.0, 3.57, 12.46], [1.82, 5.38, 12.46], [1.82, 1.77, 15.03], [0.0, 3.58, 15.03], [1.82, 5.4, 15.03], [0.0, 7.21, 15.03], [0.0, 3.6, 17.61], [1.82, 5.41, 17.61], [-0.0, 7.23, 17.61], [1.82, 1.78, 17.61], [1.9, 5.42, 20.24], [7.27, 7.23, 20.31], [1.85, 1.81, 20.2], [7.26, 3.63, 20.2], [7.16, 14.49, 22.46], [1.71, 1.68, 22.83], [7.25, 3.58, 22.61], [1.89, 5.32, 22.87], [7.29, 10.83, 7.37], [1.82, 12.64, 7.19], [7.29, 14.46, 7.37], [1.82, 9.01, 7.19], [1.82, 12.64, 9.8], [7.29, 14.46, 9.89], [1.82, 9.02, 9.81], [7.29, 10.83, 9.89], [-0.0, 14.46, 12.46], [1.82, 9.01, 12.46], [0.0, 10.83, 12.46], [1.82, 12.64, 12.46], [1.82, 9.03, 15.03], [-0.0, 10.84, 15.03], [1.82, 12.66, 15.03], [-0.0, 14.48, 15.03], [-0.0, 10.86, 17.61], [1.82, 12.68, 17.61], [-0.0, 14.49, 17.61], [1.82, 9.05, 17.61], [1.85, 12.65, 20.2], [7.24, 14.49, 20.11], [1.9, 9.04, 20.24], [7.26, 10.83, 20.2], [0.03, 7.23, 22.77], [1.87, 9.13, 22.87], [7.24, 10.88, 22.6], [1.71, 12.77, 22.83], [3.64, 3.57, 7.37], [5.47, 5.38, 7.19], [3.64, 7.2, 7.37], [5.47, 1.75, 7.19], [5.47, 5.38, 9.8], [3.65, 7.2, 9.89], [5.47, 1.75, 9.81], [3.65, 3.57, 9.89], [3.65, 7.2, 12.46], [5.47, 1.75, 12.46], [3.65, 3.57, 12.46], [5.47, 5.38, 12.46], [5.47, 1.77, 15.03], [3.65, 3.58, 15.03], [5.47, 5.4, 15.03], [3.65, 7.21, 15.03], [3.65, 3.6, 17.61], [5.47, 5.41, 17.61], [3.65, 7.23, 17.61], [5.47, 1.78, 17.61], [5.42, 5.43, 20.09], [3.71, 7.23, 20.44], [5.43, 1.83, 20.12], [3.68, 3.6, 20.31], [3.66, 14.49, 22.72], [5.5, 1.77, 23.1], [3.53, 3.41, 23.53], [5.77, 5.37, 23.67], [3.64, 10.83, 7.37], [5.47, 12.64, 7.19], [3.64, 14.46, 7.37], [5.47, 9.01, 7.19], [5.47, 12.64, 9.8], [3.65, 14.46, 9.89], [5.47, 9.02, 9.81], [3.65, 10.83, 9.89], [3.65, 14.46, 12.46], [5.47, 9.01, 12.46], [3.65, 10.83, 12.46], [5.47, 12.64, 12.46], [5.47, 9.03, 15.03], [3.65, 10.84, 15.03], [5.47, 12.66, 15.03], [3.65, 14.48, 15.03], [3.65, 10.86, 17.61], [5.47, 12.68, 17.61], [3.65, 14.49, 17.61], [5.47, 9.05, 17.61], [5.42, 12.63, 20.12], [3.67, 14.49, 20.24], [5.42, 9.04, 20.09], [3.67, 10.86, 20.32], [3.53, 7.24, 23.47], [5.74, 9.09, 23.63], [3.53, 11.03, 23.51], [5.5, 12.7, 23.09], [0.9, 7.23, 46.57], [6.7, 4.81, 45.87], [3.76, 4.81, 45.83], [5.87, 7.23, 44.35], [2.9, 7.23, 44.19], [1.04, 4.81, 43.41], [4.68, 4.82, 42.19], [6.58, 7.24, 41.47], [2.3, 7.23, 41.22], [7.25, 4.82, 39.85], [2.97, 4.81, 39.59], [4.9, 7.24, 38.87], [1.25, 7.24, 37.64], [6.62, 4.81, 36.92], [3.61, 4.82, 36.67], [5.95, 7.23, 35.3], [2.94, 7.24, 35.04], [1.0, 4.81, 34.33], [4.65, 4.81, 33.09], [6.58, 7.24, 32.37], [2.3, 7.23, 32.12], [7.25, 4.82, 30.75], [2.97, 4.81, 30.5], [4.89, 7.24, 29.73], [1.16, 7.24, 28.56], [6.57, 4.82, 27.91], [3.66, 4.82, 27.62], [5.71, 7.23, 25.99], [2.8, 7.24, 26.15], [1.09, 4.94, 25.5], [0.9, 12.07, 46.57], [6.7, 9.65, 45.87], [3.76, 9.65, 45.83], [5.87, 12.07, 44.35], [2.9, 12.07, 44.19], [1.04, 9.65, 43.41], [4.68, 9.66, 42.19], [6.58, 12.08, 41.47], [2.3, 12.07, 41.22], [7.25, 9.66, 39.85], [2.97, 9.65, 39.59], [4.9, 12.08, 38.87], [1.25, 12.08, 37.64], [6.62, 9.65, 36.92], [3.61, 9.66, 36.67], [5.95, 12.07, 35.3], [2.94, 12.08, 35.04], [1.0, 9.65, 34.33], [4.65, 9.65, 33.09], [6.58, 12.08, 32.37], [2.3, 12.07, 32.12], [7.25, 9.66, 30.75], [2.97, 9.65, 30.5], [4.88, 12.04, 29.71], [1.18, 12.07, 28.5], [6.57, 9.67, 27.9], [3.66, 9.66, 27.62], [5.76, 12.09, 25.97], [2.85, 12.01, 26.1], [1.1, 9.54, 25.5], [0.9, 2.39, 46.57], [6.7, 14.49, 45.87], [3.76, 14.49, 45.83], [5.87, 2.39, 44.35], [2.9, 2.39, 44.19], [1.04, 14.49, 43.41], [4.68, 14.5, 42.19], [6.58, 2.4, 41.47], [2.3, 2.39, 41.22], [7.25, 14.5, 39.85], [2.97, 14.49, 39.59], [4.9, 2.4, 38.87], [1.25, 2.4, 37.64], [6.62, 14.49, 36.92], [3.61, 14.5, 36.67], [5.95, 2.39, 35.3], [2.94, 2.4, 35.04], [1.0, 14.49, 34.33], [4.65, 14.5, 33.09], [6.58, 2.4, 32.37], [2.3, 2.39, 32.12], [7.25, 14.5, 30.75], [2.97, 14.49, 30.5], [4.88, 2.43, 29.71], [1.18, 2.42, 28.51], [6.62, 14.5, 27.73], [3.66, 14.5, 27.6], [5.77, 2.39, 25.98], [2.85, 2.47, 26.11], [1.33, 14.51, 25.33]], "relaxed_positions_A": [[7.29, 3.57, 7.37], [1.82, 5.38, 7.19], [7.29, 7.2, 7.37], [1.82, 1.75, 7.19], [1.82, 5.38, 9.8], [7.29, 7.2, 9.89], [1.82, 1.75, 9.81], [7.29, 3.57, 9.89], [0.0, 7.2, 12.46], [1.82, 1.75, 12.46], [0.0, 3.57, 12.46], [1.82, 5.38, 12.46], [1.82, 1.77, 15.03], [0.0, 3.58, 15.03], [1.82, 5.4, 15.03], [0.0, 7.21, 15.03], [0.0, 3.6, 17.61], [1.82, 5.41, 17.61], [0.0, 7.23, 17.61], [1.82, 1.78, 17.61], [1.94, 5.42, 20.29], [7.29, 7.24, 20.31], [1.86, 1.81, 20.2], [7.26, 3.66, 20.17], [7.05, 14.55, 22.43], [1.61, 1.66, 22.72], [7.31, 3.72, 22.56], [2.14, 5.2, 22.8], [7.29, 10.83, 7.37], [1.82, 12.64, 7.19], [7.29, 14.46, 7.37], [1.82, 9.01, 7.19], [1.82, 12.64, 9.8], [7.29, 14.46, 9.89], [1.82, 9.02, 9.81], [7.29, 10.83, 9.89], [0.0, 14.46, 12.46], [1.82, 9.01, 12.46], [0.0, 10.83, 12.46], [1.82, 12.64, 12.46], [1.82, 9.03, 15.03], [0.0, 10.84, 15.03], [1.82, 12.66, 15.03], [0.0, 14.48, 15.03], [0.0, 10.86, 17.61], [1.82, 12.68, 17.61], [0.0, 14.49, 17.61], [1.82, 9.05, 17.61], [1.83, 12.62, 20.21], [7.21, 14.49, 20.08], [1.93, 9.02, 20.29], [7.26, 10.81, 20.17], [0.05, 7.37, 22.75], [2.08, 9.18, 22.8], [7.25, 10.92, 22.57], [1.62, 12.81, 22.72], [3.64, 3.57, 7.37], [5.47, 5.38, 7.19], [3.64, 7.2, 7.37], [5.47, 1.75, 7.19], [5.47, 5.38, 9.8], [3.65, 7.2, 9.89], [5.47, 1.75, 9.81], [3.65, 3.57, 9.89], [3.65, 7.2, 12.46], [5.47, 1.75, 12.46], [3.65, 3.57, 12.46], [5.47, 5.38, 12.46], [5.47, 1.77, 15.03], [3.65, 3.58, 15.03], [5.47, 5.4, 15.03], [3.65, 7.21, 15.03], [3.65, 3.6, 17.61], [5.47, 5.41, 17.61], [3.65, 7.23, 17.61], [5.47, 1.78, 17.61], [5.43, 5.42, 20.1], [3.73, 7.22, 20.22], [5.41, 1.84, 20.23], [3.67, 3.59, 20.13], [3.63, 14.55, 22.63], [5.41, 1.85, 22.93], [3.33, 3.15, 23.72], [6.06, 5.47, 23.65], [3.64, 10.83, 7.37], [5.47, 12.64, 7.19], [3.64, 14.46, 7.37], [5.47, 9.01, 7.19], [5.47, 12.64, 9.8], [3.65, 14.46, 9.89], [5.47, 9.02, 9.81], [3.65, 10.83, 9.89], [3.65, 14.46, 12.46], [5.47, 9.01, 12.46], [3.65, 10.83, 12.46], [5.47, 12.64, 12.46], [5.47, 9.03, 15.03], [3.65, 10.84, 15.03], [5.47, 12.66, 15.03], [3.65, 14.48, 15.03], [3.65, 10.86, 17.61], [5.47, 12.68, 17.61], [3.65, 14.49, 17.61], [5.47, 9.05, 17.61], [5.42, 12.6, 20.22], [3.64, 14.49, 20.18], [5.41, 9.04, 20.1], [3.66, 10.85, 20.15], [3.22, 7.22, 23.73], [6.01, 9.19, 23.7], [3.34, 11.32, 23.71], [5.38, 12.7, 22.92], [0.91, 7.23, 46.54], [6.7, 4.81, 45.83], [3.77, 4.81, 45.79], [5.87, 7.23, 44.31], [2.91, 7.23, 44.15], [1.04, 4.81, 43.37], [4.68, 4.82, 42.16], [6.58, 7.24, 41.43], [2.3, 7.23, 41.18], [7.25, 4.82, 39.81], [2.97, 4.81, 39.55], [4.9, 7.24, 38.84], [1.26, 7.24, 37.6], [6.62, 4.81, 36.89], [3.61, 4.82, 36.63], [5.95, 7.23, 35.26], [2.94, 7.24, 35.01], [1.01, 4.81, 34.29], [4.65, 4.81, 33.05], [6.58, 7.24, 32.34], [2.3, 7.23, 32.08], [7.25, 4.82, 30.71], [2.97, 4.81, 30.46], [4.9, 7.24, 29.74], [1.15, 7.24, 28.57], [6.58, 4.82, 27.82], [3.65, 4.82, 27.59], [5.76, 7.26, 25.94], [2.79, 7.25, 26.14], [1.08, 4.97, 25.41], [0.91, 12.07, 46.54], [6.7, 9.65, 45.83], [3.77, 9.65, 45.79], [5.87, 12.07, 44.31], [2.91, 12.07, 44.15], [1.04, 9.65, 43.37], [4.68, 9.66, 42.16], [6.58, 12.08, 41.43], [2.3, 12.07, 41.18], [7.25, 9.66, 39.81], [2.97, 9.65, 39.55], [4.9, 12.08, 38.84], [1.26, 12.08, 37.6], [6.62, 9.65, 36.89], [3.61, 9.66, 36.63], [5.95, 12.08, 35.26], [2.94, 12.08, 35.01], [1.01, 9.65, 34.29], [4.65, 9.65, 33.05], [6.58, 12.08, 32.34], [2.3, 12.07, 32.08], [7.25, 9.66, 30.71], [2.97, 9.65, 30.46], [4.89, 12.04, 29.73], [1.16, 12.06, 28.49], [6.58, 9.67, 27.83], [3.65, 9.66, 27.6], [5.81, 12.04, 25.9], [2.84, 12.03, 26.05], [1.09, 9.54, 25.41], [0.91, 2.39, 46.54], [6.7, 14.49, 45.83], [3.77, 14.49, 45.79], [5.87, 2.39, 44.31], [2.91, 2.39, 44.15], [1.04, 14.49, 43.37], [4.68, 14.5, 42.16], [6.58, 2.4, 41.43], [2.3, 2.39, 41.18], [7.25, 14.5, 39.81], [2.97, 14.5, 39.55], [4.9, 2.4, 38.84], [1.26, 2.4, 37.6], [6.62, 14.49, 36.89], [3.61, 14.5, 36.63], [5.95, 2.39, 35.26], [2.94, 2.4, 35.01], [1.01, 14.49, 34.29], [4.65, 14.5, 33.05], [6.58, 2.4, 32.34], [2.3, 2.39, 32.08], [7.25, 14.5, 30.71], [2.97, 14.5, 30.46], [4.89, 2.44, 29.73], [1.16, 2.42, 28.49], [6.66, 14.5, 27.64], [3.68, 14.5, 27.57], [5.81, 2.41, 25.91], [2.83, 2.45, 26.05], [1.34, 14.5, 25.23]], "largest_force_eV_per_A": 0.068}, "notes_on_the_results": {"warnings": ["The crystals have begun to react or mix, and the values include that. These atoms have lost at least half of their shortest bonds to their own crystal, and are bonded to the other: 1 S of MnS (from Mn to Ca)."]}, "run_times": ["structure search with the learned potential PET-MAD and D3 (202 atoms): 404 s on 16 vCPUs (AMD EPYC).", "r²SCAN+rVV10 potentials and edges of a bulk crystal in our DFT code, 2 runs (4 to 12 atoms): 7 to 8 s each on 16 vCPUs (AMD EPYC).", "HSE06 band edges of a bulk crystal in our DFT code, 2 runs (4 to 12 atoms): 10 to 19 s each on 16 vCPUs (Intel Xeon).", "r²SCAN+rVV10 relaxation of a slab in our DFT code (202 atoms): 1,674 s on 60 vCPUs (Intel Xeon).", "r²SCAN+rVV10 single point of a slab in our DFT code (202 atoms): 529 s on 60 vCPUs (Intel Xeon).", "r²SCAN+rVV10 relaxation of a slab in our DFT code, 2 runs (90 to 112 atoms): 130 to 522 s each on 16 vCPUs (Intel Xeon).", "r²SCAN+rVV10 single point of a slab in our DFT code, 2 runs (90 to 112 atoms): 52 to 130 s each on 16 vCPUs (AMD EPYC).", "r²SCAN+rVV10 relaxation of a slab in our DFT code, with no result as it stopped with an error, 2 runs: 1,148 to 1,185 s each on 16 vCPUs (Intel Xeon)."]}